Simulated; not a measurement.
{"series": "Single impacts of H on a rearranged form of bare β-Si₃N₄(0001), along the normal, aimed at a point 0.1 Å from the highest Si atom", "what_changes": "the impact's energy", "about": "These values are gathered from the members' own records, and the series may have further members that aren't given here. A pair of members is compared in the methods that have both. The methods disagree on it if two put it in opposite orders, each by more than any stated margin, and it's otherwise too close to tell if one is within that margin. Signs are counted likewise. A percentage is null where the mean size is within the margin. Agreement between methods doesn't show that they're right.", "quantities": [{"quantity": "the share of its energy that the projectile takes away, in %", "methods_and_checks": ["Each value is from one trajectory of a neutral atom into a slab at rest, by Born–Oppenheimer dynamics in VASP in the functional that is named. It hasn't been checked against measurements. The periodic cells are small, which can change what leaves and the damage. Such cells were tested against much larger ones with Ar, on a learned potential. Where either cell lost an atom off its top, both lost as many in about 70%. The counts of broken bonds differed by 28% of their mean. Bonds are judged by distance."], "members": [{"member": "5 eV", "note": "In r²SCAN: The H is reflected, and keeps 4.47 eV (89.5% of its energy). Nothing else leaves within 76 fs. No bond is left broken or new.", "r²SCAN": 89.5, "PBEsol": 89.7, "RPBE": 90.1}, {"member": "25 eV", "note": "In r²SCAN: The H is reflected, and keeps 22.17 eV (88.7% of its energy). Nothing else leaves within 75 fs. No bond is left broken or new. Its own record lists a doubt.", "r²SCAN": 88.7}]}, {"quantity": "the projectile's greatest depth beneath the host's highest atom, in Å", "methods_and_checks": ["Each value is from one trajectory of a neutral atom into a slab at rest, by Born–Oppenheimer dynamics in VASP in the functional that is named. It hasn't been checked against measurements."], "members": [{"member": "5 eV", "r²SCAN": -0.4, "PBEsol": -0.39, "RPBE": -0.36}, {"member": "25 eV", "note": "Its own record lists a doubt.", "r²SCAN": -0.05}]}, {"quantity": "the greatest kinetic energy of any of the slab's atoms, in eV", "methods_and_checks": ["Each value is from one trajectory of a neutral atom into a slab at rest, by Born–Oppenheimer dynamics in VASP in the functional that is named. It hasn't been checked against measurements."], "members": [{"member": "5 eV", "r²SCAN": 0.39, "PBEsol": 0.41, "RPBE": 0.38}, {"member": "25 eV", "note": "Its own record lists a doubt.", "r²SCAN": 2.73}]}, {"quantity": "the potential energy at the step with the greatest force on the projectile, in eV", "methods_and_checks": ["Single points in VASP on structures from one r²SCAN trajectory for each member, counted from the slab at rest and the projectile far away. All the methods share those structures, and what an impact leaves is partly chance, so their agreement doesn't make a jump between members a trend. No such energy has been checked against a measurement."], "members": [{"member": "5 eV", "r²SCAN": 4.85, "r²SCAN+rVV10": 4.83, "PBEsol": 4.8, "RPBE": 5.04, "HSE06": 5.11}, {"member": "25 eV", "note": "Its own record lists a doubt.", "r²SCAN": 23.92, "r²SCAN+rVV10": 23.91, "PBEsol": 23.82, "RPBE": 24.12, "HSE06": 24.22}], "agreement": {"margin": 0.2, "all methods": {"on_each_member's_sign": {"agree": 2, "disagree": 0}, "on_each_pair's_order": {"agree": 1, "disagree": 0}}, "r²SCAN+rVV10 against r²SCAN": {"on_each_member's_sign": {"agree": 2, "disagree": 0}, "on_each_pair's_order": {"agree": 1, "disagree": 0}, "mean_difference": -0.015, "mean_absolute_difference_as_percent_of_the_mean_size": 0.1, "mean_absolute_difference_in_changes_between_members_as_percent_of_their_mean_size": 0.1}, "PBEsol against r²SCAN": {"on_each_member's_sign": {"agree": 2, "disagree": 0}, "on_each_pair's_order": {"agree": 1, "disagree": 0}, "mean_difference": -0.075, "mean_absolute_difference_as_percent_of_the_mean_size": 0.5, "mean_absolute_difference_in_changes_between_members_as_percent_of_their_mean_size": 0.3}, "RPBE against r²SCAN": {"on_each_member's_sign": {"agree": 2, "disagree": 0}, "on_each_pair's_order": {"agree": 1, "disagree": 0}, "mean_difference": 0.195, "mean_absolute_difference_as_percent_of_the_mean_size": 1.4, "mean_absolute_difference_in_changes_between_members_as_percent_of_their_mean_size": 0.1}, "HSE06 against r²SCAN": {"on_each_member's_sign": {"agree": 2, "disagree": 0}, "on_each_pair's_order": {"agree": 1, "disagree": 0}, "mean_difference": 0.28, "mean_absolute_difference_as_percent_of_the_mean_size": 1.9, "mean_absolute_difference_in_changes_between_members_as_percent_of_their_mean_size": 0.2}}}]}